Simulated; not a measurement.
{"formula": "Y2Pt4AlSn3", "space_group": "P-4m2", "property": "plasma frequency and Fermi velocity", "method": {"name": "r²SCAN", "program": "The DFT code and BoltzTraP2 26.3.1", "known_error": "In our tests on 28 metals, its plasma frequencies missed the measured ones by 13% in the median and were mostly too high, most of all in the magnets Fe and FeSn, at 1.7 and 2.6 times the measured."}, "notes": ["BoltzTraP2 interpolated the bands from 1632 irreducible k-points. The sums over the Fermi surface are at 300 K, without spin–orbit coupling. The plasma frequency is Drude's, unscreened. All electrons are taken to have one mean free path λ, which isn't calculated. Correlations that make electrons heavier are left out."], "structure": {"cell": {"a": 4.371, "c": 10.916}, "sites": [["Y", "2g", 0, 0.5, 0.2519], ["Pt", "1a", 0, 0, 0], ["Pt", "1b", 0.5, 0.5, 0], ["Pt", "2g", 0, 0.5, 0.6292], ["Al", "1c", 0.5, 0.5, 0.5], ["Sn", "1d", 0, 0, 0.5], ["Sn", "2g", 0, 0.5, 0.8639]], "relaxed_in": "r²SCAN", "starting_structure": "a guess, made by putting other elements into a known structure and scaling its cell"}, "values": {"plasma_frequency_eV": 4.7, "rms_fermi_velocity_1e5_m_per_s": 5.93, "resistivity_times_mean_free_path_1e-16_ohm_m2": 13.9, "lowest_plasma_frequency_eV": 3.75, "highest_plasma_frequency_eV": 5.11, "resistivity_times_mean_free_path_along_best_axis_1e-16_ohm_m2": 11.7, "resistivity_times_mean_free_path_along_worst_axis_1e-16_ohm_m2": 22.0}, "ground_state": {"method": "r²SCAN", "program": "dft", "energy_above_hull_meV_per_atom": 139, "magnetic_order": "none"}, "notes_on_the_results": {"notes": ["The plasma frequency is 5.11 eV in the ab plane and 3.75 along c, with a root mean square of 4.70. On their own k-mesh, these sums have 0.50 states per eV and atom at the Fermi level.", "The resistivity times λ is 11.7 × 10⁻¹⁶ Ω m² in the ab plane and 22.0 along c, with a harmonic mean of 13.9."]}, "run_times": {"this_property": ["r²SCAN single point with band energies (10 atoms, 256 k-points, bands at 50 k-points): 26 s on 4 vCPUs (AMD EPYC).", "r²SCAN single point with band energies, 9 runs (10 atoms, 256 k-points): from 13 s (bands at 105 k-points) to 39 s (bands at 654 k-points) on 16 vCPUs (AMD EPYC), summing to 4.4 min.", "BoltzTraP2, band interpolation and Boltzmann transport, 5 runs (10 atoms): from 6 s (6 bands, 50 irreducible k-points) to 32 s (7 bands, 1,632 irreducible k-points) on 4 vCPUs (AMD EPYC), summing to 59 s.", "Together these used 76 vCPU-minutes."]}}